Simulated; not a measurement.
{"material": "amorphous Al₃₈Mg₃₂La₂₁Si₉ oxide", "family": "silicate, aluminate and oxynitride glasses", "design": {"Al": 38, "Mg": 32, "Sr": 0, "La": 21, "Y": 0, "Sc": 0, "Ta": 0, "Ti": 0, "nitrogen": 0}, "nominal_atomic_percent": {"Al": 15.93, "Mg": 13.42, "La": 8.8, "Si": 3.77, "O": 58.07}, "method": "One small cell of this glass, which a learned potential quenched from the melt. r²SCAN in the DFT code relaxed the atoms without spin, in a cell whose volume the potential had set, and HSE06 was run on the result. A gap lies between a cell's highest filled and lowest empty levels at Γ, so tail and defect states count. The formation energy is from the elements' crystals and O₂ and N₂ molecules, with no correction. The quench is many orders of magnitude faster than any real melt's, and the glass has no hydrogen or pores, so a deposited film may be denser or lighter. This composition may crystallise or unmix when it is really melted.", "check_against_measurements": "None of these values has been checked against measurements.", "atoms_in_the_cell": {"Al": 13, "La": 7, "Mg": 11, "O": 47, "Si": 3}, "shows_crystalline_order": false, "formation_energy_ev_per_atom": -3.167, "r2scan_gap_ev": 4.271, "hse06_gap_ev": 5.329, "relaxation": {"converged": true, "steps": 8, "energy_change_ev": -0.066, "largest_force_left_ev_per_angstrom": 0.018}, "structure_from_the_learned_potential": {"cubic_cell_side_angstrom": 10.185, "positions_angstrom": {"Al": [[9.385, 8.363, 1.867], [0.281, 9.515, 6.745], [4.026, 9.721, 6.359], [7.836, 6.524, 3.867], [0.732, 4.058, 1.175], [5.479, 8.587, 9.13], [7.969, 1.045, 2.228], [1.825, 1.824, 6.175], [5.975, 3.66, 4.52], [7.628, 3.849, 6.985], [3.694, 0.069, 0.935], [6.112, 5.219, 8.831], [5.021, 0.686, 3.542]], "La": [[1.123, 0.54, 3.122], [4.781, 2.057, 8.117], [0.855, 4.593, 8.057], [5.246, 6.72, 5.73], [7.441, 0.236, 5.27], [0.914, 1.153, 9.722], [9.476, 3.624, 4.315]], "Mg": [[3.502, 6.054, 9.514], [6.541, 4.295, 1.757], [8.108, 2.889, 9.873], [6.13, 8.408, 2.053], [8.635, 6.718, 6.552], [3.669, 3.525, 0.584], [0.821, 6.444, 3.829], [1.75, 7.845, 1.383], [0.452, 7.805, 8.916], [8.859, 5.951, 10.123], [2.883, 4.418, 4.757]], "O": [[0.615, 7.867, 6.248], [2.021, 5.701, 6.005], [2.027, 9.676, 0.807], [8.743, 1.125, 9.152], [9.467, 6.39, 8.292], [4.594, 9.592, 7.99], [6.945, 5.51, 7.133], [2.772, 5.92, 3.483], [3.361, 6.874, 1.106], [7.028, 4.892, 3.638], [5.164, 9.832, 5.015], [4.988, 9.117, 0.564], [1.595, 2.968, 4.872], [8.872, 1.37, 3.738], [0.611, 8.251, 2.981], [3.435, 1.17, 6.265], [9.334, 3.851, 6.716], [7.942, 7.515, 2.401], [7.051, 5.317, 0.156], [9.287, 6.029, 4.738], [5.219, 6.876, 8.706], [7.213, 9.0, 9.16], [2.07, 4.547, 0.118], [0.23, 4.967, 2.564], [6.563, 0.057, 2.795], [9.672, 4.051, 10.073], [5.146, 7.044, 3.117], [3.219, 8.149, 6.087], [5.323, 2.362, 3.628], [7.501, 2.547, 1.48], [9.184, 10.084, 1.584], [1.668, 2.398, 7.821], [3.583, 0.32, 2.685], [10.119, 7.449, 0.547], [1.022, 2.373, 1.667], [7.133, 2.907, 5.596], [4.716, 4.509, 5.378], [4.585, 4.659, 1.928], [7.274, 7.608, 5.185], [6.756, 0.836, 7.458], [2.14, 6.89, 8.279], [8.743, 9.521, 7.083], [4.52, 4.35, 9.093], [0.782, 0.513, 5.612], [6.852, 3.386, 8.476], [3.775, 1.611, 0.05], [0.939, 9.563, 8.324]], "Si": [[2.037, 7.174, 6.658], [7.864, 0.035, 8.338], [3.988, 6.118, 2.41]]}}, "structure_relaxed_by_dft": {"cubic_cell_side_angstrom": 10.185, "positions_angstrom": {"Al": [[9.395, 8.356, 1.866], [0.282, 9.522, 6.769], [4.034, 9.72, 6.366], [7.856, 6.507, 3.854], [0.714, 4.052, 1.198], [5.457, 8.599, 9.132], [7.957, 1.028, 2.206], [1.824, 1.834, 6.187], [5.976, 3.665, 4.512], [7.628, 3.847, 6.998], [3.705, 0.084, 0.957], [6.101, 5.222, 8.823], [5.036, 0.667, 3.568]], "La": [[1.112, 0.557, 3.129], [4.75, 2.071, 8.108], [0.866, 4.589, 8.08], [5.246, 6.73, 5.691], [7.479, 0.242, 5.27], [0.94, 1.164, 9.726], [9.46, 3.615, 4.339]], "Mg": [[3.5, 6.064, 9.496], [6.553, 4.287, 1.74], [8.114, 2.87, 9.847], [6.129, 8.39, 2.07], [8.615, 6.742, 6.556], [3.665, 3.537, 0.578], [0.822, 6.438, 3.851], [1.77, 7.855, 1.396], [0.439, 7.803, 8.913], [8.852, 5.95, 10.121], [2.876, 4.431, 4.724]], "O": [[0.616, 7.886, 6.239], [2.008, 5.726, 5.966], [2.029, 9.702, 0.837], [8.769, 1.103, 9.144], [9.448, 6.401, 8.289], [4.582, 9.629, 8.008], [6.937, 5.512, 7.114], [2.756, 5.909, 3.433], [3.379, 6.874, 1.086], [7.045, 4.881, 3.625], [5.201, 9.806, 5.042], [4.987, 9.117, 0.579], [1.6, 2.974, 4.875], [8.849, 1.376, 3.722], [0.612, 8.248, 2.99], [3.425, 1.149, 6.211], [9.342, 3.803, 6.759], [7.952, 7.498, 2.386], [7.038, 5.337, 0.148], [9.285, 6.018, 4.766], [5.208, 6.893, 8.689], [7.184, 9.026, 9.174], [2.056, 4.543, 0.147], [0.186, 4.966, 2.579], [6.574, 0.025, 2.813], [9.673, 4.039, 10.07], [5.143, 7.022, 3.112], [3.229, 8.15, 6.102], [5.357, 2.338, 3.646], [7.472, 2.516, 1.436], [9.2, 10.075, 1.591], [1.772, 2.42, 7.838], [3.593, 0.316, 2.712], [10.143, 7.444, 0.551], [0.994, 2.364, 1.697], [7.139, 2.935, 5.592], [4.711, 4.533, 5.34], [4.595, 4.65, 1.923], [7.28, 7.608, 5.159], [6.776, 0.849, 7.443], [2.125, 6.881, 8.262], [8.738, 9.468, 7.107], [4.498, 4.359, 9.077], [0.722, 0.553, 5.645], [6.83, 3.397, 8.484], [3.773, 1.622, 0.053], [0.972, 9.558, 8.33]], "Si": [[2.03, 7.184, 6.648], [7.86, 0.037, 8.336], [3.989, 6.107, 2.389]]}}, "run_times": ["a learned potential's quench at 7 K/ps in LAMMPS, 4 melts to a run, 4 runs (398 to 403 atoms): 3,916 to 4,003 s each on 4 vCPUs (AMD EPYC).", "a learned potential's quench of 6 small cells in LAMMPS (81 atoms): 186 s on 4 vCPUs (AMD EPYC).", "r²SCAN relaxation, 6 runs (79 to 81 atoms): 38 to 96 s each on 16 vCPUs (AMD EPYC).", "r²SCAN single point, 6 runs (79 to 81 atoms): 9 to 10 s each on 16 vCPUs (AMD EPYC).", "HSE06 single point, 6 runs (79 to 81 atoms): 20 to 23 s each on 16 vCPUs (AMD EPYC)."]}